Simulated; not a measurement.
{"material": "P-6m2 InSe(0001) on R-3m CaGa₂As₂(20-25)", "family": "junctions of semiconductors and insulators", "design": {"substrate": "CaGa2As2", "film": "InSe P-6m2", "fit": 1}, "method": "One abrupt interface between two stoichiometric slabs in vacuum, at 0 K, with the film strained to the substrate. Indices are on the axes of each space group's standard setting. Each crystal was relaxed beforehand in r²SCAN+rVV10 in VASP. The learned potential PET-MAD ranked its faces and endings, and with D3 chose the arrangement, and but for magnetic metals and some other magnets set the film's thinning and inner displacements and each slab's far face, which DFT holds as they are. r²SCAN+rVV10 in our DFT code (PAW, 480 eV, dipole correction) relaxed up to 6 Å on each side of the interface, and the same atoms of each slab alone, for up to three pairs of endings. The values are those of the pair with the highest work of separation less the cost of its two cuts, which is the potential's less what the bare slabs gain in DFT. Band edges are those of the unstrained bulk crystals in HSE06, plus any spin–orbit shift from r²SCAN in VASP, lined up by the atoms' potentials in each slab's middle, and followed to the interface along any field there.", "check_against_measurements": {"summary": "The valence offsets were compared with published measurements on 103 pairs, whatever face was measured, and the conduction offsets on 40, many of them derived from measured gaps. They were 0.91 and 0.93 eV off (root mean square). Half of the valence offsets were within 0.38 eV, but 19 missed by over 1 eV, and the worst by 3.9 eV. Sorted afterwards, those with a face that is said to be made neutral by a partly filled plane, or with a warning of a field, did no better than predicting no change, and those with a gap of over 6 eV were about 1.2 eV off. The work and the dipole are unchecked. About a fifth of the library was added after this comparison: most of its magnets, ordered alloys and semimetals, every crystal of over 24 atoms, and those with Pr, Nd or a noble gas.", "properties": {"valence offset": {"bar": "missed, with a mean error in a change of 0.92 eV, against a bar of 0.35 and 1.76 for predicting no change", "least_change_taken_as_resolved": "0.95 eV"}, "conduction offset": {"bar": "missed, with a mean error in a change of 0.70 eV, against a bar of 0.35 and 1.42 for predicting no change", "least_change_taken_as_resolved": "0.95 eV"}}}, "known_limit": "Our DFT code often warns that a k-mesh, which is shifted off Γ, lacks the crystal's symmetry. For 107 bulk crystals with that warning, the HSE06 gaps were within 0.1 eV of VASP's. Its effect on the slabs is untested.", "warnings": ["Nothing tests how far the two crystals would react in time, or whether this interface could be grown. Other faces, endings or oxygen contents can give very different values."], "caution": "Some of these results are doubtful; see the notes after them.", "substrate": {"formula": "CaGa2As2", "space_group": "R-3m", "lattice_lengths_A": [3.976, 3.976, 24.89], "face": "(20-25)", "cells_in_the_ending": 1, "outer_planes_before_relaxing": "Ga, As at 0.8 Å, Ca at 1.2 Å, GaAs at 1.6 Å", "on_the_relaxed_bare_face": "each element's outermost atom lies at a depth of 0.0 Å for As, 0.0 Å for Ga and 0.4 Å for Ca", "hse06_gap_eV": 0.4, "r2scan_rvv10_gap_without_spin_orbit_coupling_eV": 0.18, "spin_orbit_coupling_included": true, "bare_ionisation_energy_eV": 3.5, "bare_electron_affinity_eV": 3.1}, "film": {"formula": "InSe", "space_group": "P-6m2", "lattice_lengths_A": [4.026, 4.026, 16.891], "face": "(0001)", "cells_in_the_ending": 1, "outer_planes_before_relaxing": "Se, In at 1.3 Å", "on_the_relaxed_bare_face": "each element's outermost atom lies at a depth of 0.0 Å for Se and 1.3 Å for In", "note": "The lattice lengths are the unstrained crystal's, and the bare levels the strained film's.", "hse06_gap_eV": 1.1, "r2scan_rvv10_gap_without_spin_orbit_coupling_eV": 0.79, "spin_orbit_coupling_included": true, "bare_ionisation_energy_eV": 5.66, "bare_electron_affinity_eV": 4.55}, "fit": "5 cells of InSe(0001) on 1 of CaGa₂As₂(20-25), with [1-210] along [1-210], in 69.8 Å² and 150 atoms; the film is strained by +0.7% and −1.2% in the plane and +0.4% along its normal", "values": {"valence_offset_eV": -1.48, "conduction_offset_eV": -0.78, "work_of_separation_J_per_m2": 0.29, "shortest_distance_across_A": 2.72, "interface_dipole_eV": 0.67, "alignment": "a broken gap (type III), with the lower conduction edge in InSe and the higher valence edge in CaGa₂As₂"}, "standard_errors": {"valence_offset_eV": 0.2, "conduction_offset_eV": 0.2, "interface_dipole_eV": 0.2}, "definitions": {"valence_offset_eV": "The film's valence edge less the substrate's.", "conduction_offset_eV": "The film's conduction edge less the substrate's.", "work_of_separation_J_per_m2": "The energy to part the interface into two relaxed slabs, with the film still strained.", "shortest_distance_across_A": "The shortest distance between an atom of the substrate and one of the film.", "interface_dipole_eV": "How far joining raises the film's levels against the substrate's, from where a common vacuum level puts them.", "standard_errors": "Rough allowances for tied endings, a field in a slab, charge in r²SCAN's bands or a semimetal's gap on the k-mesh. They aren't statistical, and leave out the method's own error."}, "search": ["the learned potential PET-MAD, with D3's dispersion, relaxed 32 placings, and has a work of separation of 0.43 J/m² for this one", "CaGa₂As₂ ends, before relaxing and in one cell of its face, in Ga, As at 0.8 Å, Ca at 1.2 Å, GaAs at 1.6 Å", "InSe ends, before relaxing and in one cell of its face, in Se, In at 1.3 Å"], "other_endings": [], "bonding": "shortest distance across 2.72 Å (Se–Ga, the film's atom first); contacts within 1.17 times their covalent radii and 0.7 Å of both atoms' shortest: Se–Ga 1.4 per nm² at 2.72 Å, Se–Ca 1.4 per nm² at 3.37 Å", "structure": {"cell_A": [[3.976, 0.0, 0.0], [-1.988, 17.558, 0.0], [0.0, 0.0, 69.12]], "symbols": "Ga As Ca Ga As As Ga Ca Ga As As Ga Ca Ga As As Ga Ca Ga As As Ga Ca Ga As As Ga Ca Ga As As Ga Ca Ga As As Ga Ca Ga As As Ga Ca Ga As As Ga Ca Ga As As Ga Ca Ga As As Ga Ca Ga As As Ga Ca Ga As As Ga Ca As Ga Se In In Se Se In In Se Se In In Se Se In In Se Se In In Se Se In In Se Se In In Se Se In In Se Se In In Se Se In In Se Se In In Se Se In In Se Se In In Se Se In In Se Se In In Se Se In In Se Se In In Se Se In In Se Se In In Se Se In In Se", "substrate_atoms": 70, "positions_from_the_learned_potential_A": [[-0.0, 14.88, 7.23], [1.99, 16.45, 7.07], [1.98, 1.19, 7.5], [1.99, 7.12, 8.29], [-0.0, 3.4, 7.76], [-0.0, 8.61, 8.55], [1.99, 4.64, 8.51], [1.98, 10.82, 9.08], [1.99, 16.59, 9.58], [-0.0, 13.09, 9.29], [1.99, 0.38, 10.29], [1.98, 14.28, 10.32], [-0.0, 2.59, 10.66], [0.0, 8.39, 11.12], [1.99, 4.77, 11.13], [1.99, 9.76, 11.85], [0.0, 6.08, 11.91], [-0.0, 11.93, 12.33], [1.99, 0.19, 12.75], [1.99, 14.12, 12.79], [0.0, 1.53, 13.5], [0.0, 15.46, 13.54], [1.99, 3.71, 13.96], [1.99, 9.53, 14.38], [-0.0, 5.9, 14.42], [0.0, 10.87, 15.13], [1.99, 7.24, 15.17], [1.99, 13.06, 15.59], [-0.0, 1.31, 16.0], [-0.0, 15.24, 16.04], [1.99, 2.65, 16.76], [1.99, 16.58, 16.8], [-0.0, 4.84, 17.21], [-0.0, 10.66, 17.63], [1.99, 7.03, 17.67], [1.99, 11.99, 18.38], [0.0, 8.37, 18.42], [-0.0, 14.18, 18.84], [1.99, 2.44, 19.26], [1.99, 16.37, 19.3], [0.0, 3.78, 20.01], [1.99, 0.15, 20.05], [1.99, 5.97, 20.47], [1.99, 11.78, 20.89], [-0.0, 8.15, 20.93], [0.0, 13.12, 21.64], [1.99, 9.49, 21.68], [1.99, 15.31, 22.1], [-0.0, 3.56, 22.51], [-0.0, 17.49, 22.55], [1.99, 4.9, 23.26], [0.0, 1.27, 23.3], [-0.0, 7.04, 23.76], [-0.0, 12.86, 24.14], [1.99, 9.19, 24.25], [1.98, 14.19, 24.88], [-0.0, 10.56, 24.97], [-0.01, 16.38, 25.36], [1.98, 4.69, 25.74], [-0.01, 0.99, 25.76], [-0.01, 5.85, 26.88], [1.98, 2.36, 26.3], [1.98, 8.14, 27.26], [1.98, 14.3, 27.46], [-0.0, 10.36, 27.52], [-0.01, 15.56, 28.18], [1.98, 11.83, 27.84], [3.96, 0.12, 28.78], [1.98, 2.58, 28.74], [-0.01, 4.0, 28.65], [1.95, 3.01, 62.05], [1.95, 5.33, 60.77], [1.94, 5.33, 57.98], [1.94, 3.0, 56.71], [-0.05, 4.19, 53.56], [1.94, 3.0, 52.29], [1.94, 3.0, 49.5], [-0.05, 4.18, 48.23], [1.94, 3.01, 45.08], [1.94, 5.34, 43.81], [1.94, 5.33, 41.02], [1.94, 3.0, 39.75], [-0.05, 4.19, 36.61], [1.94, 3.0, 35.36], [1.96, 2.98, 32.53], [-0.03, 4.32, 31.28], [-0.04, 6.52, 62.05], [-0.04, 8.85, 60.77], [-0.05, 8.84, 57.98], [-0.05, 6.52, 56.71], [1.94, 7.7, 53.56], [-0.05, 6.52, 52.29], [-0.05, 6.51, 49.5], [1.94, 7.7, 48.23], [-0.05, 6.52, 45.08], [-0.05, 8.85, 43.81], [-0.05, 8.84, 41.02], [-0.05, 6.52, 39.75], [1.94, 7.7, 36.61], [-0.05, 6.53, 35.34], [-0.04, 6.72, 32.49], [1.95, 7.78, 31.05], [1.95, 10.03, 62.05], [1.95, 12.36, 60.77], [1.94, 12.35, 57.98], [1.94, 10.03, 56.71], [-0.05, 11.21, 53.56], [1.94, 10.03, 52.29], [1.94, 10.02, 49.5], [-0.05, 11.21, 48.23], [1.94, 10.03, 45.08], [1.94, 12.36, 43.81], [1.94, 12.35, 41.02], [1.94, 10.03, 39.75], [-0.05, 11.21, 36.61], [1.94, 10.03, 35.32], [1.95, 10.07, 32.48], [-0.04, 11.24, 31.17], [-0.04, 13.54, 62.05], [-0.04, 15.87, 60.77], [-0.05, 15.86, 57.98], [-0.05, 13.54, 56.71], [1.94, 14.72, 53.56], [-0.05, 13.54, 52.29], [-0.05, 13.53, 49.5], [1.94, 14.72, 48.23], [-0.05, 13.54, 45.08], [-0.05, 15.87, 43.81], [-0.05, 15.86, 41.02], [-0.05, 13.54, 39.75], [1.94, 14.72, 36.61], [-0.05, 13.53, 35.35], [-0.04, 13.5, 32.56], [1.95, 14.64, 31.24], [1.95, 17.05, 62.05], [-0.04, 1.82, 60.77], [-0.05, 1.82, 57.98], [1.94, 17.05, 56.71], [1.94, 0.68, 53.56], [1.94, 17.05, 52.29], [1.94, 17.04, 49.5], [1.94, 0.67, 48.23], [1.94, 17.05, 45.08], [-0.05, 1.82, 43.81], [-0.05, 1.82, 41.02], [1.94, 17.05, 39.75], [1.94, 0.68, 36.61], [1.93, 17.03, 35.41], [1.94, 16.82, 32.67], [1.94, 0.53, 31.37]], "relaxed_positions_A": [[-0.0, 14.88, 7.23], [1.99, 16.45, 7.07], [1.98, 1.19, 7.5], [1.99, 7.12, 8.29], [-0.0, 3.4, 7.76], [-0.0, 8.61, 8.55], [1.99, 4.64, 8.51], [1.98, 10.82, 9.08], [1.99, 16.59, 9.58], [-0.0, 13.09, 9.29], [1.99, 0.38, 10.29], [1.98, 14.28, 10.32], [-0.0, 2.59, 10.66], [0.0, 8.39, 11.12], [1.99, 4.77, 11.13], [1.99, 9.76, 11.85], [0.0, 6.08, 11.91], [0.0, 11.93, 12.33], [1.99, 0.19, 12.75], [1.99, 14.12, 12.79], [0.0, 1.53, 13.5], [0.0, 15.46, 13.54], [1.99, 3.71, 13.96], [1.99, 9.53, 14.38], [0.0, 5.9, 14.42], [0.0, 10.87, 15.13], [1.99, 7.24, 15.17], [1.99, 13.06, 15.59], [0.0, 1.31, 16.0], [0.0, 15.24, 16.04], [1.99, 2.65, 16.76], [1.99, 16.58, 16.8], [0.0, 4.84, 17.21], [0.0, 10.66, 17.63], [1.99, 7.03, 17.67], [1.99, 11.99, 18.38], [0.0, 8.37, 18.42], [0.0, 14.18, 18.84], [1.99, 2.44, 19.26], [1.99, 16.37, 19.3], [0.0, 3.78, 20.01], [1.99, 0.15, 20.05], [1.99, 5.97, 20.47], [1.99, 11.78, 20.89], [0.0, 8.15, 20.93], [0.0, 13.12, 21.64], [1.99, 9.49, 21.68], [1.99, 15.31, 22.1], [0.0, 3.56, 22.51], [0.0, 17.49, 22.55], [1.99, 4.9, 23.26], [0.0, 1.27, 23.3], [0.0, 7.04, 23.74], [0.0, 12.88, 24.15], [1.99, 9.21, 24.23], [1.99, 14.19, 24.93], [0.0, 10.58, 24.94], [0.0, 16.4, 25.38], [1.99, 4.75, 25.73], [0.01, 1.05, 25.76], [0.0, 5.94, 26.75], [2.0, 2.41, 26.34], [1.99, 8.21, 27.08], [1.99, 14.37, 27.53], [0.0, 10.45, 27.49], [0.0, 15.62, 28.25], [1.99, 11.92, 27.74], [3.99, 0.26, 28.68], [2.02, 2.64, 28.78], [0.03, 4.13, 28.71], [1.91, 3.0, 62.17], [1.91, 5.33, 60.89], [1.9, 5.32, 58.11], [1.9, 3.0, 56.83], [-0.09, 4.18, 53.69], [1.9, 3.0, 52.41], [1.9, 2.99, 49.63], [-0.09, 4.18, 48.35], [1.9, 3.0, 45.21], [1.9, 5.33, 43.94], [1.9, 5.32, 41.15], [1.9, 3.0, 39.88], [-0.09, 4.18, 36.73], [1.89, 2.99, 35.45], [1.99, 2.91, 32.71], [-0.01, 4.23, 31.43], [-0.08, 6.51, 62.17], [-0.08, 8.84, 60.89], [-0.09, 8.84, 58.11], [-0.09, 6.51, 56.83], [1.9, 7.7, 53.69], [-0.09, 6.51, 52.41], [-0.09, 6.5, 49.63], [1.9, 7.69, 48.35], [-0.08, 6.51, 45.21], [-0.08, 8.84, 43.94], [-0.09, 8.84, 41.15], [-0.09, 6.51, 39.88], [1.9, 7.7, 36.73], [-0.09, 6.51, 35.46], [-0.04, 6.59, 32.67], [1.95, 7.72, 31.32], [1.91, 10.03, 62.17], [1.91, 12.35, 60.89], [1.9, 12.35, 58.11], [1.9, 10.02, 56.83], [-0.09, 11.21, 53.69], [1.9, 10.02, 52.41], [1.9, 10.01, 49.63], [-0.09, 11.2, 48.35], [1.9, 10.03, 45.21], [1.9, 12.35, 43.94], [1.9, 12.35, 41.15], [1.9, 10.02, 39.88], [-0.09, 11.21, 36.73], [1.9, 10.02, 35.45], [1.94, 10.03, 32.65], [-0.05, 11.22, 31.36], [-0.08, 13.54, 62.17], [-0.08, 15.86, 60.89], [-0.09, 15.86, 58.11], [-0.09, 13.53, 56.83], [1.9, 14.72, 53.69], [-0.09, 13.53, 52.41], [-0.09, 13.53, 49.63], [1.9, 14.71, 48.35], [-0.08, 13.54, 45.21], [-0.08, 15.86, 43.94], [-0.09, 15.86, 41.15], [-0.09, 13.53, 39.88], [1.9, 14.72, 36.73], [-0.09, 13.53, 35.46], [-0.06, 13.51, 32.68], [1.92, 14.66, 31.37], [1.91, 17.05, 62.17], [-0.08, 1.82, 60.89], [-0.09, 1.81, 58.11], [1.9, 17.04, 56.83], [1.9, 0.67, 53.69], [1.9, 17.04, 52.41], [1.9, 17.04, 49.63], [1.9, 0.67, 48.35], [1.9, 17.05, 45.21], [-0.08, 1.82, 43.94], [-0.09, 1.81, 41.15], [1.9, 17.04, 39.88], [1.9, 0.67, 36.73], [1.9, 17.04, 35.51], [1.91, 16.9, 32.76], [1.9, 0.55, 31.45]], "largest_force_eV_per_A": 0.05}, "notes_on_the_results": {"warnings": ["Alone, the slab of CaGa₂As₂ has states deep in its gap, as a face that isn't fully reconstructed does. Its bare levels, the dipole and the work may therefore be far from a real surface's, and so may the line-up where the crystals hardly bond.", "In r²SCAN's narrower gaps the two crystals' bands overlap, so charge that passes between them may make the offsets too small.", "The joined cell has rearranged, moving an atom of Ga in CaGa₂As₂ by 1.3 Å, and another search could end elsewhere."]}, "run_times": ["structure search with the learned potential PET-MAD and D3 (150 atoms): 369 s on 16 vCPUs (Intel Xeon).", "r²SCAN+rVV10 potentials and edges of a bulk crystal in our DFT code, 2 runs (5 to 8 atoms): 6 to 7 s each on 16 vCPUs (AMD EPYC).", "HSE06 band edges of a bulk crystal in our DFT code, 2 runs (5 to 8 atoms): 10 to 18 s each on 16 vCPUs (AMD EPYC).", "r²SCAN+rVV10 relaxation of a slab in our DFT code, 3 runs (70 to 150 atoms): 61 to 1,090 s each on 16 vCPUs (AMD EPYC, Intel Xeon).", "r²SCAN+rVV10 single point of a slab in our DFT code, 3 runs (70 to 150 atoms): 63 to 437 s each on 16 vCPUs (AMD EPYC, Intel Xeon)."]}